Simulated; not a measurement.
{"material": "P6₃/mmc Zr₂N₂S(0001) on P4/nmm SrHBr(001)", "family": "junctions of semiconductors and insulators", "design": {"substrate": "SrHBr", "film": "Zr2N2S", "fit": 1}, "method": "One abrupt interface between two stoichiometric slabs in vacuum, at 0 K, with the film strained to the substrate. Indices are on the axes of each space group's standard setting. Each crystal was relaxed beforehand in r²SCAN+rVV10 in VASP. The learned potential PET-MAD ranked its faces and endings, and with D3 chose the arrangement, and but for magnetic metals and some other magnets set the film's thinning and inner displacements and each slab's far face, which DFT holds as they are. r²SCAN+rVV10 in our DFT code (PAW, 480 eV, dipole correction) relaxed up to 6 Å on each side of the interface, and the same atoms of each slab alone, for up to three pairs of endings. The values are those of the pair with the highest work of separation less the cost of its two cuts, which is the potential's less what the bare slabs gain in DFT. Band edges are those of the unstrained bulk crystals in HSE06, plus any spin–orbit shift from r²SCAN in VASP, lined up by the atoms' potentials in each slab's middle, and followed to the interface along any field there.", "check_against_measurements": {"summary": "The valence offsets were compared with published measurements on 103 pairs, whatever face was measured, and the conduction offsets on 40, many of them derived from measured gaps. They were 0.91 and 0.93 eV off (root mean square). Half of the valence offsets were within 0.38 eV, but 19 missed by over 1 eV, and the worst by 3.9 eV. Sorted afterwards, those with a face that is said to be made neutral by a partly filled plane, or with a warning of a field, did no better than predicting no change, and those with a gap of over 6 eV were about 1.2 eV off. The work and the dipole are unchecked. About a fifth of the library was added after this comparison: most of its magnets, ordered alloys and semimetals, every crystal of over 24 atoms, and those with Pr, Nd or a noble gas.", "properties": {"valence offset": {"bar": "missed, with a mean error in a change of 0.92 eV, against a bar of 0.35 and 1.76 for predicting no change", "least_change_taken_as_resolved": "0.95 eV"}, "conduction offset": {"bar": "missed, with a mean error in a change of 0.70 eV, against a bar of 0.35 and 1.42 for predicting no change", "least_change_taken_as_resolved": "0.95 eV"}}}, "warnings": ["Nothing tests how far the two crystals would react in time, or whether this interface could be grown. Other faces, endings or oxygen contents can give very different values."], "substrate": {"formula": "SrHBr", "space_group": "P4/nmm", "lattice_lengths_A": [4.213, 4.213, 7.243], "face": "(001)", "cells_in_the_ending": 1, "outer_planes_before_relaxing": "Br, Sr at 1.2 Å, H₂ at 2.5 Å", "on_the_relaxed_bare_face": "each element's outermost atom lies at a depth of 0.0 Å for Br, 1.3 Å for Sr and 2.6 Å for H", "hse06_gap_eV": 4.78, "r2scan_rvv10_gap_without_spin_orbit_coupling_eV": 4.16, "spin_orbit_coupling_included": true, "bare_ionisation_energy_eV": 6.95, "bare_electron_affinity_eV": 2.17}, "film": {"formula": "Zr2N2S", "space_group": "P6_3/mmc", "lattice_lengths_A": [3.612, 3.612, 12.842], "face": "(0001)", "cells_in_the_ending": 1, "outer_planes_before_relaxing": "N, Zr at 0.4 Å, S at 2.3 Å", "on_the_relaxed_bare_face": "each element's outermost atom lies at a depth of 0.0 Å for N, 0.6 Å for Zr and 2.5 Å for S", "note": "The lattice lengths are the unstrained crystal's, and the bare levels the strained film's.", "hse06_gap_eV": 1.43, "r2scan_rvv10_gap_without_spin_orbit_coupling_eV": 0.88, "spin_orbit_coupling_included": true, "bare_ionisation_energy_eV": 5.8, "bare_electron_affinity_eV": 4.37}, "fit": "5 cells of Zr₂N₂S(0001) on 3 of SrHBr(001), with [1-100] along [110], in 53.3 Å² and 154 atoms; the film is strained by −1.0% and −4.8% in the plane and +2.3% along its normal", "values": {"valence_offset_eV": 1.44, "conduction_offset_eV": -1.91, "work_of_separation_J_per_m2": 0.27, "shortest_distance_across_A": 3.3, "interface_dipole_eV": 0.29, "alignment": "straddling (type I), with the lower conduction edge in Zr₂N₂S and the higher valence edge in Zr₂N₂S"}, "standard_errors": {}, "definitions": {"valence_offset_eV": "The film's valence edge less the substrate's.", "conduction_offset_eV": "The film's conduction edge less the substrate's.", "work_of_separation_J_per_m2": "The energy to part the interface into two relaxed slabs, with the film still strained.", "shortest_distance_across_A": "The shortest distance between an atom of the substrate and one of the film.", "interface_dipole_eV": "How far joining raises the film's levels against the substrate's, from where a common vacuum level puts them."}, "search": ["the learned potential PET-MAD, with D3's dispersion, relaxed 32 placings, and has a work of separation of 0.31 J/m² for this one", "SrHBr ends, before relaxing and in one cell of its face, in Br, Sr at 1.2 Å, H₂ at 2.5 Å", "Zr₂N₂S ends, before relaxing and in one cell of its face, in N, Zr at 0.4 Å, S at 2.3 Å"], "other_endings": [], "bonding": "shortest distance across 3.30 Å (N–Br, the film's atom first); contacts within 1.17 times their covalent radii and 0.7 Å of both atoms' shortest: Zr–Br 1.9 per nm² at 3.33 Å", "structure": {"cell_A": [[4.213, 4.213, 0.0], [-8.426, 4.213, 0.0], [0.0, 0.0, 60.48]], "symbols": "Br Sr H H Sr Br Br Sr H H Sr Br Br Sr H H Sr Br Br Sr H H Sr Br Br Sr H H Sr Br Br Sr H H Sr Br Br Sr H H Sr Br Br Sr H H Sr Br Br Sr H H Sr Br N Zr S Zr N N Zr S Zr N N Zr S Zr N N Zr S Zr N N Zr S Zr N N Zr S Zr N N Zr S Zr N N Zr S Zr N N Zr S Zr N N Zr S Zr N N Zr S Zr N N Zr S Zr N N Zr S Zr N N Zr S Zr N N Zr S Zr N N Zr S Zr N N Zr S Zr N N Zr S Zr N N Zr S Zr N N Zr S Zr N", "substrate_atoms": 54, "positions_from_the_learned_potential_A": [[-2.11, 4.22, 6.66], [-4.21, 6.32, 7.94], [-4.21, 4.22, 9.27], [-2.11, 6.32, 9.27], [-2.11, 4.22, 10.62], [-4.21, 6.32, 11.8], [-2.11, 4.21, 14.0], [-4.21, 6.32, 15.16], [-4.21, 4.21, 16.52], [-2.11, 6.32, 16.52], [-2.11, 4.21, 17.88], [-4.21, 6.32, 19.04], [-2.11, 4.21, 21.24], [-4.22, 6.32, 22.46], [-4.21, 4.21, 23.75], [-2.11, 6.32, 23.75], [-2.1, 4.21, 25.11], [-4.24, 6.32, 26.18], [-6.32, 4.22, 6.66], [0.0, 2.11, 7.94], [0.0, 0.0, 9.27], [2.1, 2.11, 9.27], [-6.33, 4.22, 10.62], [0.0, 2.11, 11.8], [-6.32, 4.21, 14.0], [0.0, 2.11, 15.16], [0.0, 0.0, 16.52], [2.11, 2.11, 16.52], [-6.32, 4.21, 17.88], [0.0, 2.11, 19.04], [-6.32, 4.21, 21.24], [0.0, 2.11, 22.42], [0.0, 0.02, 23.75], [2.09, 2.11, 23.74], [-6.33, 4.22, 25.11], [0.02, 2.13, 26.29], [2.11, 4.22, 6.66], [-4.21, 2.11, 7.94], [0.0, 4.22, 9.27], [-2.11, 2.11, 9.27], [2.1, 4.22, 10.62], [-0.0, 6.32, 11.8], [2.11, 4.21, 14.0], [-0.0, 6.32, 15.16], [0.0, 4.21, 16.52], [-2.11, 2.11, 16.52], [2.11, 4.21, 17.88], [-0.0, 6.32, 19.04], [2.11, 4.21, 21.24], [0.0, 6.32, 22.45], [0.0, 4.2, 23.74], [-2.09, 2.11, 23.75], [2.11, 4.22, 25.12], [0.01, 6.29, 26.2], [0.88, 5.6, 53.82], [-1.38, 0.81, 53.23], [1.43, 3.62, 51.34], [-1.39, 0.81, 49.43], [0.88, 5.6, 48.95], [-1.4, 0.79, 47.2], [0.86, 5.59, 46.71], [1.41, 3.61, 44.79], [0.86, 5.58, 42.87], [-1.4, 0.79, 42.38], [0.88, 5.6, 40.63], [-1.39, 0.8, 40.14], [1.43, 3.62, 38.22], [-1.39, 0.81, 36.3], [0.88, 5.6, 35.81], [-1.41, 0.79, 34.07], [0.86, 5.58, 33.6], [1.4, 3.6, 31.64], [0.84, 5.59, 29.78], [-1.43, 0.77, 29.15], [-5.86, 3.92, 53.82], [-3.91, 3.34, 53.23], [-1.1, 6.15, 51.34], [-3.92, 3.34, 49.43], [-5.86, 3.92, 48.95], [-3.93, 3.32, 47.2], [-5.88, 3.9, 46.71], [-1.11, 6.14, 44.79], [-5.88, 3.9, 42.87], [-3.93, 3.32, 42.38], [-5.86, 3.92, 40.63], [-3.92, 3.33, 40.14], [-1.09, 6.15, 38.22], [-3.92, 3.34, 36.3], [-5.86, 3.92, 35.81], [-3.93, 3.31, 34.08], [-5.88, 3.9, 33.6], [-1.11, 6.13, 31.7], [-5.89, 3.9, 29.85], [-3.94, 3.35, 29.23], [-2.49, 4.76, 53.82], [-0.54, 4.18, 53.23], [-1.94, 2.78, 51.34], [-0.55, 4.18, 49.43], [-2.49, 4.76, 48.95], [-0.56, 4.16, 47.2], [-2.51, 4.74, 46.71], [-1.96, 2.77, 44.79], [-2.51, 4.74, 42.87], [-0.56, 4.16, 42.38], [-2.49, 4.76, 40.63], [-0.55, 4.18, 40.14], [-1.94, 2.78, 38.22], [-0.55, 4.18, 36.3], [-2.49, 4.76, 35.81], [-0.56, 4.15, 34.07], [-2.51, 4.74, 33.6], [-1.95, 2.75, 31.66], [-2.52, 4.75, 29.84], [-0.59, 4.17, 29.18], [0.04, 2.23, 53.82], [-6.44, 5.87, 53.23], [-7.84, 4.47, 51.34], [-6.44, 5.86, 49.43], [0.04, 2.23, 48.95], [-6.46, 5.85, 47.2], [0.02, 2.22, 46.71], [-7.85, 4.45, 44.79], [0.02, 2.21, 42.87], [-6.46, 5.84, 42.38], [0.04, 2.23, 40.63], [-6.44, 5.86, 40.14], [-7.84, 4.47, 38.22], [-6.44, 5.86, 36.3], [0.04, 2.23, 35.81], [-6.47, 5.85, 34.07], [0.02, 2.21, 33.59], [-7.88, 4.46, 31.67], [0.0, 2.21, 29.72], [-6.46, 5.83, 29.19], [-5.02, 7.29, 53.82], [-3.07, 6.71, 53.23], [-4.47, 5.31, 51.34], [-3.07, 6.71, 49.43], [-5.02, 7.29, 48.95], [-3.09, 6.69, 47.2], [-5.03, 7.27, 46.71], [-4.48, 5.29, 44.79], [-5.03, 7.27, 42.87], [-3.09, 6.69, 42.38], [-5.02, 7.29, 40.63], [-3.07, 6.7, 40.14], [-4.46, 5.31, 38.22], [-3.07, 6.71, 36.3], [-5.02, 7.29, 35.81], [-3.09, 6.69, 34.07], [-5.04, 7.27, 33.6], [-4.49, 5.3, 31.7], [-5.05, 7.26, 29.79], [-3.08, 6.7, 29.24]], "relaxed_positions_A": [[-2.11, 4.22, 6.66], [-4.21, 6.32, 7.94], [-4.21, 4.22, 9.27], [-2.11, 6.32, 9.27], [-2.11, 4.22, 10.62], [-4.21, 6.32, 11.8], [-2.11, 4.21, 14.0], [-4.21, 6.32, 15.16], [-4.21, 4.21, 16.52], [-2.11, 6.32, 16.52], [-2.11, 4.21, 17.88], [-4.21, 6.32, 19.04], [-2.11, 4.21, 21.24], [-4.22, 6.32, 22.41], [-4.22, 4.2, 23.74], [-2.11, 6.32, 23.74], [-2.1, 4.2, 25.07], [-4.26, 6.32, 26.23], [-6.32, 4.22, 6.66], [0.0, 2.11, 7.94], [0.0, 0.0, 9.27], [2.1, 2.11, 9.27], [-6.33, 4.22, 10.62], [0.0, 2.11, 11.8], [-6.32, 4.21, 14.0], [0.0, 2.11, 15.16], [0.0, 0.0, 16.52], [2.11, 2.11, 16.52], [-6.32, 4.21, 17.88], [0.0, 2.11, 19.04], [-6.32, 4.21, 21.24], [-0.0, 2.11, 22.37], [-0.0, 0.02, 23.74], [2.08, 2.11, 23.73], [-6.33, 4.21, 25.07], [0.01, 2.13, 26.37], [2.11, 4.22, 6.66], [-4.21, 2.11, 7.94], [0.0, 4.22, 9.27], [-2.11, 2.11, 9.27], [2.1, 4.22, 10.62], [0.0, 6.32, 11.8], [2.11, 4.21, 14.0], [0.0, 6.32, 15.16], [0.0, 4.21, 16.52], [-2.11, 2.11, 16.52], [2.11, 4.21, 17.88], [0.0, 6.32, 19.04], [2.11, 4.21, 21.24], [0.0, 6.31, 22.4], [0.0, 4.19, 23.73], [-2.09, 2.1, 23.74], [2.1, 4.21, 25.09], [0.0, 6.28, 26.24], [0.88, 5.61, 53.86], [-1.38, 0.82, 53.27], [1.43, 3.63, 51.38], [-1.39, 0.82, 49.46], [0.88, 5.61, 48.99], [-1.4, 0.8, 47.23], [0.87, 5.59, 46.75], [1.42, 3.62, 44.83], [0.87, 5.59, 42.91], [-1.4, 0.8, 42.42], [0.88, 5.61, 40.67], [-1.39, 0.81, 40.18], [1.44, 3.63, 38.26], [-1.39, 0.82, 36.34], [0.88, 5.61, 35.85], [-1.4, 0.8, 34.09], [0.86, 5.59, 33.61], [1.41, 3.61, 31.66], [0.85, 5.59, 29.78], [-1.43, 0.77, 29.19], [-5.86, 3.92, 53.86], [-3.91, 3.35, 53.27], [-1.09, 6.16, 51.38], [-3.92, 3.34, 49.46], [-5.86, 3.93, 48.99], [-3.93, 3.33, 47.23], [-5.88, 3.91, 46.75], [-1.11, 6.15, 44.83], [-5.88, 3.91, 42.91], [-3.93, 3.32, 42.42], [-5.86, 3.92, 40.67], [-3.91, 3.34, 40.18], [-1.09, 6.16, 38.26], [-3.91, 3.34, 36.34], [-5.86, 3.93, 35.85], [-3.93, 3.33, 34.1], [-5.88, 3.91, 33.62], [-1.1, 6.15, 31.72], [-5.87, 3.91, 29.86], [-3.92, 3.36, 29.28], [-2.49, 4.77, 53.86], [-0.54, 4.19, 53.27], [-1.94, 2.79, 51.38], [-0.55, 4.19, 49.46], [-2.49, 4.77, 48.99], [-0.56, 4.17, 47.23], [-2.5, 4.75, 46.75], [-1.95, 2.78, 44.83], [-2.5, 4.75, 42.91], [-0.56, 4.17, 42.42], [-2.49, 4.77, 40.67], [-0.54, 4.18, 40.18], [-1.94, 2.79, 38.26], [-0.54, 4.19, 36.34], [-2.49, 4.77, 35.85], [-0.56, 4.17, 34.1], [-2.5, 4.75, 33.62], [-1.94, 2.76, 31.68], [-2.51, 4.76, 29.85], [-0.58, 4.18, 29.22], [0.04, 2.24, 53.86], [-6.44, 5.88, 53.27], [-7.84, 4.48, 51.38], [-6.44, 5.87, 49.46], [0.04, 2.24, 48.99], [-6.46, 5.85, 47.23], [0.02, 2.22, 46.75], [-7.85, 4.46, 44.83], [0.02, 2.22, 42.91], [-6.46, 5.85, 42.42], [0.04, 2.24, 40.67], [-6.44, 5.87, 40.18], [-7.83, 4.48, 38.26], [-6.44, 5.87, 36.34], [0.04, 2.24, 35.85], [-6.46, 5.86, 34.1], [0.02, 2.22, 33.6], [-7.87, 4.48, 31.69], [0.01, 2.21, 29.69], [-6.44, 5.84, 29.22], [-5.02, 7.3, 53.86], [-3.07, 6.72, 53.27], [-4.47, 5.32, 51.38], [-3.07, 6.72, 49.46], [-5.02, 7.3, 48.99], [-3.09, 6.7, 47.23], [-5.03, 7.28, 46.75], [-4.48, 5.3, 44.83], [-5.03, 7.28, 42.91], [-3.09, 6.69, 42.42], [-5.02, 7.29, 40.67], [-3.07, 6.71, 40.18], [-4.46, 5.32, 38.26], [-3.07, 6.71, 36.34], [-5.02, 7.3, 35.85], [-3.09, 6.7, 34.1], [-5.04, 7.28, 33.61], [-4.48, 5.32, 31.72], [-5.04, 7.27, 29.79], [-3.06, 6.71, 29.28]], "largest_force_eV_per_A": 0.011}, "run_times": ["structure search with the learned potential PET-MAD and D3 (154 atoms): 132 s on 16 vCPUs (Intel Xeon).", "r²SCAN+rVV10 potentials and edges of a bulk crystal in our DFT code, 2 runs (6 to 10 atoms): 4 to 8 s each on 16 vCPUs (AMD EPYC).", "HSE06 band edges of a bulk crystal in our DFT code, 2 runs (6 to 10 atoms): 7 to 9 s each on 16 vCPUs (AMD EPYC).", "r²SCAN+rVV10 relaxation of a slab in our DFT code, 3 runs (54 to 154 atoms): 110 to 1,168 s each on 16 vCPUs (Intel Xeon).", "r²SCAN+rVV10 single point of a slab in our DFT code, 3 runs (54 to 154 atoms): 41 to 408 s each on 16 vCPUs (Intel Xeon)."]}